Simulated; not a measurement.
{"material": "I-42d CuBS₂(103) on Fddd RuAl₂(111)", "family": "junctions of semiconductors and insulators", "design": {"substrate": "RuAl2", "film": "CuBS2", "fit": 1}, "method": "One abrupt interface between two stoichiometric slabs in vacuum, at 0 K, with the film strained to the substrate. Indices are on the axes of each space group's standard setting. Each crystal was relaxed beforehand in r²SCAN+rVV10 in VASP. The learned potential PET-MAD ranked its faces and endings, and with D3 chose the arrangement, and but for magnetic metals and some other magnets set the film's thinning and inner displacements and each slab's far face, which DFT holds as they are. r²SCAN+rVV10 in our DFT code (PAW, 480 eV, dipole correction) relaxed up to 6 Å on each side of the interface, and the same atoms of each slab alone, for up to three pairs of endings. The values are those of the pair with the highest work of separation less the cost of its two cuts, which is the potential's less what the bare slabs gain in DFT. Band edges are those of the unstrained bulk crystals in HSE06, plus any spin–orbit shift from r²SCAN in VASP, lined up by the atoms' potentials in each slab's middle, and followed to the interface along any field there.", "check_against_measurements": {"summary": "The valence offsets were compared with published measurements on 103 pairs, whatever face was measured, and the conduction offsets on 40, many of them derived from measured gaps. They were 0.91 and 0.93 eV off (root mean square). Half of the valence offsets were within 0.38 eV, but 19 missed by over 1 eV, and the worst by 3.9 eV. Sorted afterwards, those with a face that is said to be made neutral by a partly filled plane, or with a warning of a field, did no better than predicting no change, and those with a gap of over 6 eV were about 1.2 eV off. The work and the dipole are unchecked. About a fifth of the library was added after this comparison: most of its magnets, ordered alloys and semimetals, every crystal of over 24 atoms, and those with Pr, Nd or a noble gas.", "properties": {"valence offset": {"bar": "missed, with a mean error in a change of 0.92 eV, against a bar of 0.35 and 1.76 for predicting no change", "least_change_taken_as_resolved": "0.95 eV"}, "conduction offset": {"bar": "missed, with a mean error in a change of 0.70 eV, against a bar of 0.35 and 1.42 for predicting no change", "least_change_taken_as_resolved": "0.95 eV"}}}, "known_limit": "Our DFT code often warns that a k-mesh, which is shifted off Γ, lacks the crystal's symmetry. For 107 bulk crystals with that warning, the HSE06 gaps were within 0.1 eV of VASP's. Its effect on the slabs is untested.", "warnings": ["Nothing tests how far the two crystals would react in time, or whether this interface could be grown. Other faces, endings or oxygen contents can give very different values."], "caution": "Some of these results are doubtful; see the notes after them.", "substrate": {"formula": "RuAl2", "space_group": "Fddd", "lattice_lengths_A": [4.699, 7.963, 8.772], "face": "(111)", "cells_in_the_ending": 1, "outer_planes_before_relaxing": "Al, RuAl at 1.1 Å, RuAl at 2.3 Å", "on_the_relaxed_bare_face": "each element's outermost atom lies at a depth of 0.0 Å for Al and 1.1 Å for Ru", "hse06_gap_eV": 0.59, "r2scan_rvv10_gap_without_spin_orbit_coupling_eV": 0.18, "spin_orbit_coupling_included": true, "bare_ionisation_energy_eV": 4.05, "bare_electron_affinity_eV": 3.45}, "film": {"formula": "CuBS2", "space_group": "I-42d", "lattice_lengths_A": [4.974, 4.974, 9.012], "face": "(103)", "cells_in_the_ending": 1, "outer_planes_before_relaxing": "Cu, S at 0.3 Å, CuS at 0.7 Å, B at 1.3 Å", "on_the_relaxed_bare_face": "each element's outermost atom lies at a depth of 0.0 Å for S, 0.3 Å for Cu and 1.4 Å for B", "note": "The lattice lengths are the unstrained crystal's, and the bare levels the strained film's.", "hse06_gap_eV": 2.74, "r2scan_rvv10_gap_without_spin_orbit_coupling_eV": 1.91, "spin_orbit_coupling_included": true, "bare_ionisation_energy_eV": 6.07, "bare_electron_affinity_eV": 3.33}, "fit": "1 cell of CuBS₂(103) on 2 of RuAl₂(111), with [010] along [10-1], in 44.7 Å² and 128 atoms; the film is strained by +3.6% and −0.6% in the plane and −0.8% along its normal", "values": {"valence_offset_eV": -1.89, "conduction_offset_eV": 0.25, "work_of_separation_J_per_m2": 1.49, "shortest_distance_across_A": 2.45, "interface_dipole_eV": 0.13, "alignment": "straddling (type I), with the lower conduction edge in RuAl₂ and the higher valence edge in RuAl₂"}, "standard_errors": {}, "definitions": {"valence_offset_eV": "The film's valence edge less the substrate's.", "conduction_offset_eV": "The film's conduction edge less the substrate's.", "work_of_separation_J_per_m2": "The energy to part the interface into two relaxed slabs, with the film still strained.", "shortest_distance_across_A": "The shortest distance between an atom of the substrate and one of the film.", "interface_dipole_eV": "How far joining raises the film's levels against the substrate's, from where a common vacuum level puts them."}, "search": ["the learned potential PET-MAD, with D3's dispersion, relaxed 32 placings of 2 pairs of endings, and has a work of separation of 1.70 J/m² for this one", "RuAl₂ ends, before relaxing and in one cell of its face, in Al, RuAl at 1.1 Å, RuAl at 2.3 Å", "CuBS₂ ends, before relaxing and in one cell of its face, in Cu, S at 0.3 Å, CuS at 0.7 Å, B at 1.3 Å"], "other_endings": ["in the same DFT with CuBS₂ ending in S, B at 0.5 Å, S at 0.8 Å, B at 1.1 Å, which ranks 0.16 J/m² behind: valence offset −1.22 eV, conduction offset +0.93 eV, dipole +1.55 eV and work of separation 1.35 J/m², with a bare ionisation energy of 6.82 eV for CuBS₂ and B–Al nearest across (its joined cell's furthest atom, of Al, moved 0.36 Å; less sure, for next to no gap in the joined cell and states deep in a bare slab's gap)"], "bonding": "shortest distance across 2.45 Å (S–Al, the film's atom first); contacts within 1.17 times their covalent radii and 0.7 Å of both atoms' shortest: S–Al 4.5 per nm² at 2.45–2.47 Å, Cu–Al 17.9 per nm² at 2.51–2.91 Å, Cu–Ru 6.7 per nm² at 2.53–2.59 Å", "structure": {"cell_A": [[1.194, 4.83, 0.0], [-9.246, 0.0, 0.0], [0.0, 0.0, 53.76]], "symbols": "Al Al Ru Ru Al Al Al Al Ru Ru Al Al Al Al Ru Ru Al Al Al Al Ru Ru Al Al Al Al Ru Ru Al Al Al Al Ru Ru Al Al Al Al Ru Ru Al Al Al Al Ru Ru Al Al Al Al Ru Ru Al Al Al Al Ru Ru Al Al Al Al Ru Ru Al Al Al Al Ru Ru Al Al S B S B S Cu S Cu S B S B S Cu S Cu S B S B S Cu S Cu S B S B S Cu S Cu S B S B S Cu S Cu S B S B S Cu S Cu S B S B S Cu S Cu", "substrate_atoms": 72, "positions_from_the_learned_potential_A": [[-1.94, 2.94, 6.71], [-0.63, 0.2, 7.33], [0.34, 2.54, 7.76], [-1.95, 4.47, 8.73], [-1.96, 1.86, 8.98], [0.33, 3.95, 9.83], [-4.25, 1.38, 10.2], [-1.95, 3.36, 11.11], [-2.0, 0.81, 11.44], [0.31, 2.8, 12.34], [-4.37, 0.25, 12.63], [-2.06, 2.24, 13.54], [-0.83, 4.5, 13.88], [0.29, 1.66, 14.8], [-3.2, 3.94, 15.09], [-2.08, 1.1, 16.01], [-0.94, 3.38, 16.3], [-4.45, 0.55, 17.22], [-3.22, 2.81, 17.56], [-0.91, 4.8, 18.48], [-0.96, 2.25, 18.77], [-3.27, 4.24, 19.68], [-3.33, 1.69, 19.98], [-1.02, 3.68, 20.89], [-0.99, 1.11, 21.23], [-3.3, 3.1, 22.15], [-3.35, 0.55, 22.44], [-1.04, 2.55, 23.34], [-1.1, 0.02, 23.7], [-3.43, 1.93, 24.58], [-2.19, 4.17, 24.96], [-1.12, 1.5, 25.91], [0.13, 3.72, 26.06], [-3.41, 0.79, 26.96], [-2.59, 3.1, 27.59], [-1.22, 0.2, 28.19], [-6.56, 2.94, 6.71], [-5.25, 0.2, 7.33], [-4.29, 2.54, 7.76], [-6.57, 4.47, 8.73], [-6.59, 1.86, 8.98], [-4.29, 3.95, 9.83], [-8.88, 1.38, 10.2], [-6.57, 3.36, 11.11], [-6.62, 0.81, 11.44], [-4.31, 2.8, 12.34], [-8.99, 0.25, 12.63], [-6.68, 2.24, 13.54], [-5.45, 4.5, 13.88], [-4.34, 1.66, 14.8], [-7.82, 3.94, 15.09], [-6.7, 1.1, 16.01], [-5.56, 3.38, 16.3], [-9.07, 0.55, 17.22], [-7.84, 2.81, 17.56], [-5.53, 4.8, 18.48], [-5.59, 2.25, 18.77], [-7.9, 4.24, 19.68], [-7.95, 1.69, 19.98], [-5.64, 3.68, 20.89], [-5.61, 1.11, 21.23], [-7.92, 3.1, 22.15], [-7.97, 0.55, 22.44], [-5.66, 2.54, 23.32], [-4.52, 4.83, 23.68], [-8.06, 1.94, 24.56], [-6.81, 4.19, 24.91], [-5.71, 1.49, 25.84], [-4.56, 3.72, 26.05], [-7.98, 0.89, 26.9], [-6.91, 3.23, 27.47], [-5.77, 0.33, 28.14], [-2.92, 3.48, 47.05], [-1.61, 4.01, 46.05], [0.0, 3.02, 46.26], [-7.72, 3.32, 45.24], [-6.43, 1.96, 45.37], [-4.22, 2.71, 45.36], [-2.93, 0.65, 44.86], [-0.93, 1.72, 44.57], [-8.64, 0.06, 44.35], [-6.84, 0.78, 43.89], [-4.33, 4.2, 43.62], [-2.47, 4.73, 43.25], [-1.39, 3.12, 42.82], [0.8, 3.73, 42.68], [-7.14, 1.87, 42.3], [-5.13, 2.87, 41.98], [-3.63, 1.14, 41.79], [-1.92, 1.96, 41.36], [-0.54, 0.57, 41.05], [-7.91, 1.05, 40.72], [-5.62, 4.29, 40.28], [-4.65, 0.09, 40.07], [-2.15, 3.05, 39.77], [-0.13, 4.02, 39.44], [-7.85, 2.31, 39.25], [-6.15, 3.14, 38.81], [-4.76, 1.75, 38.5], [-2.89, 2.23, 38.17], [-1.8, 0.64, 37.73], [-8.88, 1.27, 37.52], [-6.38, 4.23, 37.21], [-5.55, 0.37, 36.89], [-2.83, 3.49, 36.7], [-1.13, 4.32, 36.26], [0.26, 2.93, 35.95], [-7.11, 3.41, 35.62], [-6.02, 1.82, 35.18], [-3.86, 2.45, 34.97], [-2.59, 0.59, 34.67], [-0.54, 1.49, 34.41], [-7.06, 4.66, 34.15], [-6.56, 0.67, 33.73], [-4.0, 4.1, 33.34], [-2.12, 4.59, 33.08], [-0.97, 3.02, 32.76], [-8.05, 3.75, 32.33], [-6.91, 1.68, 32.08], [-4.82, 2.74, 31.64], [-3.26, 1.11, 31.63], [-1.54, 1.95, 31.3], [-0.34, 0.46, 30.71], [-7.77, 0.45, 30.96], [-5.67, 4.03, 29.96], [-3.6, 0.47, 29.47], [-1.6, 3.1, 29.79], [-0.02, 2.44, 28.36]], "relaxed_positions_A": [[-1.94, 2.94, 6.71], [-0.63, 0.2, 7.33], [0.34, 2.54, 7.76], [-1.95, 4.47, 8.73], [-1.96, 1.86, 8.98], [0.33, 3.95, 9.83], [-4.25, 1.38, 10.2], [-1.95, 3.36, 11.11], [-2.0, 0.81, 11.44], [0.31, 2.8, 12.34], [-4.37, 0.25, 12.63], [-2.06, 2.24, 13.54], [-0.83, 4.5, 13.88], [0.29, 1.66, 14.8], [-3.2, 3.94, 15.09], [-2.08, 1.1, 16.01], [-0.94, 3.38, 16.3], [-4.45, 0.55, 17.22], [-3.22, 2.81, 17.56], [-0.91, 4.8, 18.48], [-0.96, 2.25, 18.77], [-3.27, 4.24, 19.68], [-3.33, 1.69, 19.98], [-1.02, 3.68, 20.89], [-0.99, 1.11, 21.23], [-3.3, 3.1, 22.15], [-3.35, 0.55, 22.44], [-1.04, 2.56, 23.36], [-1.1, 0.03, 23.68], [-3.43, 1.96, 24.57], [-2.18, 4.19, 24.96], [-1.13, 1.54, 25.88], [0.16, 3.75, 26.05], [-3.43, 0.81, 26.99], [-2.59, 3.13, 27.59], [-1.21, 0.28, 28.14], [-6.56, 2.94, 6.71], [-5.25, 0.2, 7.33], [-4.29, 2.54, 7.76], [-6.57, 4.47, 8.73], [-6.59, 1.86, 8.98], [-4.29, 3.95, 9.83], [-8.88, 1.38, 10.2], [-6.57, 3.36, 11.11], [-6.62, 0.81, 11.44], [-4.31, 2.8, 12.34], [-8.99, 0.25, 12.63], [-6.68, 2.24, 13.54], [-5.45, 4.5, 13.88], [-4.34, 1.66, 14.8], [-7.82, 3.94, 15.09], [-6.7, 1.1, 16.01], [-5.56, 3.38, 16.3], [-9.07, 0.55, 17.22], [-7.84, 2.81, 17.56], [-5.53, 4.8, 18.48], [-5.59, 2.25, 18.77], [-7.9, 4.24, 19.68], [-7.95, 1.69, 19.98], [-5.64, 3.68, 20.89], [-5.61, 1.11, 21.23], [-7.92, 3.1, 22.15], [-7.97, 0.55, 22.44], [-5.66, 2.54, 23.34], [-4.52, 4.82, 23.67], [-8.06, 1.95, 24.56], [-6.81, 4.2, 24.88], [-5.69, 1.47, 25.81], [-4.58, 3.72, 26.06], [-7.98, 0.87, 26.92], [-6.92, 3.18, 27.38], [-5.76, 0.37, 28.15], [-2.88, 3.51, 47.14], [-1.57, 4.04, 46.14], [0.04, 3.05, 46.35], [-7.68, 3.36, 45.34], [-6.39, 1.99, 45.46], [-4.18, 2.74, 45.46], [-2.89, 0.68, 44.95], [-0.89, 1.75, 44.67], [-8.6, 0.09, 44.44], [-6.8, 0.81, 43.98], [-4.29, 4.23, 43.71], [-2.43, 4.76, 43.35], [-1.35, 3.15, 42.91], [0.84, 3.76, 42.77], [-7.1, 1.9, 42.39], [-5.09, 2.9, 42.08], [-3.59, 1.18, 41.88], [-1.89, 1.99, 41.45], [-0.5, 0.6, 41.14], [-7.87, 1.08, 40.82], [-5.58, 4.32, 40.37], [-4.62, 0.12, 40.17], [-2.11, 3.08, 39.86], [-0.09, 4.05, 39.54], [-7.81, 2.34, 39.34], [-6.11, 3.17, 38.9], [-4.72, 1.78, 38.59], [-2.85, 2.26, 38.27], [-1.76, 0.67, 37.82], [-8.84, 1.3, 37.62], [-6.34, 4.26, 37.31], [-5.51, 0.4, 36.99], [-2.79, 3.52, 36.79], [-1.09, 4.35, 36.35], [0.3, 2.96, 36.04], [-7.07, 3.44, 35.71], [-5.98, 1.85, 35.27], [-3.82, 2.48, 35.06], [-2.55, 0.62, 34.75], [-0.51, 1.54, 34.48], [-7.03, 4.69, 34.24], [-6.51, 0.71, 33.81], [-3.96, 4.12, 33.44], [-2.08, 4.63, 33.14], [-0.92, 3.05, 32.81], [-8.02, 3.79, 32.39], [-6.87, 1.72, 32.2], [-4.79, 2.77, 31.73], [-3.23, 1.13, 31.69], [-1.51, 1.97, 31.35], [-0.29, 0.51, 30.79], [-7.73, 0.45, 31.09], [-5.62, 4.09, 30.06], [-3.61, 0.47, 29.52], [-1.58, 3.11, 29.84], [-0.07, 2.51, 28.31]], "largest_force_eV_per_A": 0.053}, "notes_on_the_results": {"warnings": ["Alone, the slab of RuAl₂ has states deep in its gap, as a face that isn't fully reconstructed does. Its bare levels, the dipole and the work may therefore be far from a real surface's, and so may the line-up where the crystals hardly bond.", "The joined cell has next to no gap in r²SCAN, so the offsets depend on how the states there are filled.", "The joined cell has rearranged, moving an atom of Cu in CuBS₂ by 1.8 Å, and another search could end elsewhere.", "The crystals have begun to react or mix, and the values include that. These atoms have lost at least half of their shortest bonds to their own crystal, and are bonded to the other: 1 Cu of CuBS₂ (from S to Al)."]}, "run_times": ["structure search with the learned potential PET-MAD and D3 (128 atoms): 414 s on 16 vCPUs (AMD EPYC).", "r²SCAN+rVV10 potentials and edges of a bulk crystal in our DFT code, 2 runs (6 to 8 atoms): 5 to 6 s each on 16 vCPUs (AMD EPYC).", "HSE06 band edges of a bulk crystal in our DFT code, 2 runs (6 to 8 atoms): 9 to 12 s each on 16 vCPUs (AMD EPYC, Intel Xeon).", "r²SCAN+rVV10 relaxation of a slab in our DFT code, 5 runs (56 to 128 atoms): 49 to 471 s each on 16 vCPUs (Intel Xeon).", "r²SCAN+rVV10 single point of a slab in our DFT code, 5 runs (56 to 128 atoms): 86 to 482 s each on 16 vCPUs (Intel Xeon)."]}